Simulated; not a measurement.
{"property": "ideal shear strength", "host": "C", "host_structure": "diamond-cubic", "load": "shear on (0 0 1) along [1 0 0]", "series": ["Ideal strengths of diamond-cubic C", "The ideal strength of diamond-cubic crystals in shear on (0 0 1) along [1 0 0]"], "definition": "The crystal's (0 0 1) planes, whose normal is z, are sheared evenly towards [1 0 0], which is x, with its atoms and the other five stresses relaxed. The ideal strength is the first peak of the true stress against the engineering strain, along a path that keeps the cell's periodicity and the symmetry that the load leaves. It is an upper bound for a crystal with no defects, and real ones usually fail far below it.", "method": "r²SCAN, PBEsol and RPBE each relaxed the crystal and followed its own path, in VASP 6.6.1 (a patched build), in a cell of 2 atoms with 21,952 k-points and Gaussian smearing of 0.1 eV. All values are from plane waves to 600 eV and the PAW dataset C_GW_new. Stresses were corrected for the basis's Pulay stress. An optimiser of ours relaxed whatever the load's symmetry leaves free, until what was left should change the stress by about 1% or 0.02 GPa, though a point, even the peak, can be some 6% high where the crystal is about to give way. The highest point was then nudged, within that symmetry, and relaxed again more tightly. A fall of under 2% or 0.03 GPa isn't counted as a peak. The peak is the highest calculated point, so its strain can be off by half a step, and its stress can be about 2% low. HSE06 is a single point at r²SCAN's peak, on 512 k-points. Its stress is the slope of its energy along that path, with r²SCAN's change to the finer mesh added, so it only estimates its own peak. The runs had no spin, and at the highest stress a start from parallel moments found no lower state. r²SCAN's path was tested near its highest stress, and further back if it was unstable there. The test took the phonons by finite displacements (Phonopy), at the 16 wavevectors of a supercell of 32 atoms with 216 k-points, and long waves in every direction from the elastic constants under that stress. It misses instabilities at other wavevectors, and any that has healed by that strain. Wavevectors are in the conventional cell's reciprocal vectors. Gaps are those on the k-mesh. There is no spin–orbit coupling, zero-point motion or temperature.", "known_errors": "On the cases calculated so far, the main method missed its check against published measurements, most of them taken from abstracts or at second hand: a crystal's lowest limit in shear differed from the stress at an indenter's first pop-in by 38% (1.9 GPa) at the median of 22 crystals, and was the higher in 12, and the order was right in 83% of the pairs whose measurements differ by over 30%. In a sample of cases, a finer k-mesh with less smearing moved most peaks by under 1%, but several metals' by up to 7%. Where a curve pauses, the mesh can also decide whether that pause counts as the first peak, and so change the value severalfold. Single points in a second code, our DFT code, on the same structures gave most peak stresses within 2%, and all over 1 GPa within 6%. Where PBEsol's peak was estimated in the same way as HSE06's, as a test, it missed that functional's own by 1% at the median, but by over 10% in a few cases.", "peak_stress_GPa": {"r2SCAN": 134.4, "PBEsol": 136.7, "RPBE": 123.1, "HSE06": 146.7}, "agreement": "The methods span 23.6 GPa, or 17% of their mean size.", "strain_at_the_peak_percent": {"r2SCAN": 35.0, "PBEsol": 35.0, "RPBE": 35.0}, "how_the_path_ends": {"r2SCAN, PBEsol and RPBE": "The stress passes through a smooth peak."}, "earlier_instability": "In r²SCAN the path becomes unstable at very roughly 28.2% strain and 128.5 GPa, which is 96% of its highest stress, by a long elastic wave that runs along about (0, -1, 0) in x, y and z and moves the atoms along (-0.7, 0, -0.7). The tests place it only between 128.2 and 133.5 GPa. Beyond that the crystal would leave this path. It may fail there, or turn into a less symmetric form that carries more, which wasn't followed.", "peak_stress_over_modulus_under_this_load_r2SCAN": 0.228, "unstrained_crystal": {"space_group": "Fd-3m (227)", "conventional_cell_to_which_the_indices_refer": {"r2SCAN": {"a_ang": 3.558}, "PBEsol": {"a_ang": 3.554}, "RPBE": {"a_ang": 3.588}}, "modulus_under_this_load_from_the_elastic_constants_r2SCAN_GPa": 590, "the_same_from_a_parabola_through_the_path's_first_three_points_r2SCAN_GPa": 592, "structure_r2SCAN": {"cell_ang": [[0.0, 1.779, 1.779], [1.779, 0.0, 1.779], [1.779, 1.779, 0.0]], "atoms_ang": ["C 0.000 0.000 0.000", "C 0.890 0.890 0.890"]}}, "path_r2SCAN": {"columns": ["strain_percent", "stress_GPa", "energy_meV_per_atom", "volume_change_percent", "strain_along_z_percent", "the_C–C_bond_that_stretches_most_ang", "gap_eV"], "rows": ["0.0 | 0.0 | 0.0 | 0.0 | 0.0 | 1.541 | 4.36", "1.4 | 8.26 | 2.0 | 0.0 | 0.0 | 1.548 | 4.33", "3.5 | 20.6 | 12.7 | 0.1 | 0.1 | 1.558 | 4.16", "7.0 | 40.7 | 50.4 | 0.4 | 0.4 | 1.578 | 3.51", "10.5 | 59.8 | 112.2 | 1.0 | 0.9 | 1.599 | 2.78", "14.0 | 77.7 | 196.8 | 1.8 | 1.6 | 1.622 | 2.08", "17.5 | 93.8 | 301.7 | 2.8 | 2.4 | 1.647 | 1.42", "21.0 | 107.9 | 424.9 | 4.0 | 3.4 | 1.674 | 0.81", "24.5 | 119.5 | 563.1 | 5.5 | 4.5 | 1.703 | 0.25", "28.0 | 128.2 | 712.7 | 7.3 | 5.8 | 1.736 | 0.0", "31.5 | 133.5 | 869.3 | 9.4 | 7.2 | 1.772 | 0.0", "35.0 | 134.4 | 1025.6 | 12.0 | 8.8 | 1.812 | 0.0", "38.5 | 132.1 | 1180.4 | 15.0 | 10.5 | 1.856 | 0.0", "42.0 | 119.6 | 1312.9 | 19.6 | 12.6 | 1.916 | 0.0"]}, "tests_of_stability_r2SCAN": {"columns": ["strain_percent", "lowest_phonon", "stiffness_of_the_softest_long_wave_GPa"], "rows": ["21.0 | 16.72 THz at q = (0.5, 0.5, 0) | 288.2", "28.0 | 12.89 THz at q = (0.5, 0, 0.5) | 13.6", "31.5 | 10.12 THz at q = (0.5, 0, 0.5) | -288.6"]}, "path_PBEsol_strain_percent_and_stress_GPa": "0.0 0.0; 1.4 8.05; 3.5 20.0; 7.0 39.7; 10.5 58.5; 14.0 76.1; 17.5 92.2; 21.0 106.4; 24.5 118.5; 28.0 127.6; 31.5 134.3; 35.0 136.7; 38.5 135.7; 42.0 129.1", "path_RPBE_strain_percent_and_stress_GPa": "0.0 0.0; 1.4 7.63; 3.5 19.0; 7.0 37.6; 10.5 55.3; 14.0 71.8; 17.5 86.7; 21.0 99.6; 24.5 110.3; 28.0 118.2; 31.5 122.8; 35.0 123.1; 38.5 120.5", "at_the_highest_stress_r2SCAN": {"space_group": "C2/c (15)", "stresses_xx_yy_zz_yz_xz_xy_GPa_tension_positive": [0.05, -0.19, -0.03, 0.0, 134.4, 0.0], "bonds_in_the_cell_with_their_lengths_unstrained_and_here_ang": ["2 C–C: 1.54 to 1.81", "2 C–C: 1.54 to 1.43"], "structure": {"cell_ang": [[0.623, 1.782, 1.936], [2.452, 0.0, 1.936], [1.829, 1.782, 0.0]], "atoms_ang": ["C 0.000 -0.014 0.000", "C 1.226 0.905 0.968"]}}, "gaps_there_on_HSE06's_mesh_eV": {"HSE06": 0.0, "r2SCAN": 0.0}, "run_times": ["r²SCAN relaxation of the crystal, in VASP (2 atoms): 60 s on 16 vCPUs (AMD EPYC).", "r²SCAN relaxations along the path, in VASP, 2 runs (2 atoms): 1,260 to 1,505 s each on 16 vCPUs (AMD EPYC).", "r²SCAN single point at the peak, and a trial of moments, in VASP (2 atoms): 499 s on 16 vCPUs (AMD EPYC).", "HSE06 single point at the peak, in VASP (2 atoms): 140 s on 32 vCPUs (Intel Xeon).", "r²SCAN single point at the peak, in VASP (2 atoms): 11 s on 16 vCPUs (AMD EPYC).", "r²SCAN phonons and stiffness of the unstrained crystal, in VASP (32 atoms): 606 s on 32 vCPUs (AMD EPYC).", "r²SCAN phonons and stiffness of the strained crystal, in VASP, 3 runs (32 atoms): 1,585 to 1,865 s each on 32 vCPUs (AMD EPYC).", "PBEsol relaxation of the crystal, in VASP (2 atoms): 18 s on 16 vCPUs (AMD EPYC).", "PBEsol relaxations along the path, in VASP (2 atoms): 741 s on 16 vCPUs (AMD EPYC).", "RPBE relaxation of the crystal, in VASP (2 atoms): 20 s on 16 vCPUs (AMD EPYC).", "RPBE relaxations along the path, in VASP (2 atoms): 884 s on 16 vCPUs (AMD EPYC)."]}